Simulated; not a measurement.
{"step": "Ti(NH2)Cl4* → Ti(NH2)Cl3* + Cl*", "face": "TiN(100)", "method": "r²SCAN+rVV10 single points in two plane-wave PAW programs, our DFT code and VASP 6.6.1 (at 600 eV, mostly on its GW or hard potentials, with real-space projectors and from a rough start in RPBE), on a saddle and the minima on its two sides, as rev-vdW-DF2 made them from a learned potential's path. They share the slab of 96 atoms, the k-mesh and the smearing. Both values are without spin, so that they can be compared. rev-vdW-DF2 found no moment at the saddle, though r²SCAN may have a lower, magnetic state. The minima needn't be the lowest states of the reactants and products, and a star marks what is adsorbed. This tests the programs, and says nothing of the functional's own error.", "bonded": {"before": "Ti to 1 N and 4 Ti; Cl to 1 Ti (×3); N to 1 Ti", "top": "Ti to 1 N and 4 Ti; Cl to 2 Ti; Cl to 1 Ti (×2); N to 1 Ti", "after": "Ti to 1 N and 4 Ti; Cl to 1 Ti (×4); N to 1 Ti"}, "top_above_the_minimum_before_it_eV": {"our DFT code": 0.766, "VASP": 0.764, "difference": "0.002 eV, 0.3% of their mean size"}, "top_above_the_minimum_after_it_eV": {"our DFT code": 1.294, "VASP": 1.297, "difference": "0.003 eV, 0.2% of their mean size"}, "run_times": ["r²SCAN+rVV10 single point on a slab in our DFT code, with a search for lower electronic states, 3 runs (104 atoms): 178 to 286 s each on 16 vCPUs (AMD EPYC)."]}